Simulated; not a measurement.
{"formula": "Ba3LaInSe6", "space_group": "R-3c", "property": "lattice thermal conductivity", "of": {"temperature_K": 300}, "method": {"name": "the phonons' Boltzmann equation with three-phonon, four-phonon and isotope scattering, and wave-like tunnelling between branches, on forces from r²SCAN+rVV10", "program": "The DFT code, phono3py 4.13 and FourPhonon 1.3, with our own scripts for the force constants", "known_error": "In our test of r²SCAN near 300 K on 44 crystals that are bonded in three dimensions, it lay typically 13% above single crystals' measured values and 50% above polycrystals', and one in ten was off by a factor of 2."}, "notes": ["The crystal is taken as perfectly ordered, and any mixing of its elements on one kind of site, as in a solid solution, would usually lower the conductivity, and greatly if their masses differ widely.", "The conductivity is a mean over directions, for the perfect lattice as it is at 0 K, whether or not that survives to this temperature.", "The force constants were fitted to the forces in 64 randomly displaced supercells, with Born charges found by perturbation theory with r²SCAN.", "The strongest bonds set the cubic forces' share, which says little of a loosely held atom.", "The carriers' medians are weighted by the heat that each mode carries, and that of the free path needn't be the product of the other two. These medians follow whichever modes still carry the heat, so more scattering can raise them.", "Branches are counted from the lowest at each wavevector.", "The phonons' mesh has 375 wavevectors, and a listed mode's share of the heat is that of all its equivalent wavevectors together. The modes nearest Γ also stand for the longer waves that the mesh misses, so their shares, and those of the lowest frequencies, depend on the mesh.", "Tunnelling between branches is in the conductivity, and is left out of the shares of the heat and of the medians.", "Wavevectors q are in the reciprocal axes of the conventional cell.", "The remaining notes are on the crystal's structure and ground state.", "The gap in r²SCAN+rVV10 is typically 20 to 30% too narrow, by our tests."], "values": {"conductivity_W_per_m_K": 1.3, "conductivity_by_axis_W_per_m_K": {"a": 1.1, "b": 1.1, "c": 1.6}, "isotopically_pure_conductivity_W_per_m_K": 1.3, "conductivity_in_100_nm_grains_W_per_m_K": 1.0, "conductivity_by_axis_within_one_100_nm_grain_W_per_m_K": {"a": 0.89, "b": 0.89, "c": 1.3}, "frequency_below_which_heat_is_carried_in_100_nm_grains_cm-1": {"50%": 42, "90%": 122}, "percent_of_heat_by_the_lowest_three_branches_in_100_nm_grains": 57, "lattice_thermal_diffusivity_mm2_per_s": 0.97, "isochoric_heat_capacity_MJ_per_m3_K": 1.32, "heat_carriers": {"median_free_path_nm": 16, "median_speed_km_per_s": 1.9, "median_lifetime_ps": 8.8, "percent_of_heat_capacity_that_carries_half_the_heat": 0.97}, "frequency_below_which_heat_is_carried_cm-1": {"50%": 36, "90%": 107}, "percent_of_heat_by_frequency_cm-1": {"0 to 20": 21, "20 to 40": 35, "40 to 60": 19, "60 to 80": 9, "80 to 100": 4, "100 to 120": 4, "120 to 140": 3, "140 to 160": 3, "over 160": 2}, "percent_of_heat_by_branch": {"1": 19, "2": 23, "3": 24, "4": 3, "5": 3, "6": 1, "7 to 66": 26}, "modes_that_carry_the_most_heat": [{"branch": 3, "at": "q = (1/5, 0, 0)", "equivalent_wavevectors": 6, "frequency_cm-1": 22, "speed_km_per_s": 3.5, "lifetime_ps": 23, "percent_of_heat": 5.2}, {"branch": 3, "at": "q = (0, 0, 1/5)", "equivalent_wavevectors": 2, "frequency_cm-1": 19, "speed_km_per_s": 4.2, "lifetime_ps": 52, "percent_of_heat": 4.0}, {"branch": 2, "at": "q = (1/5, 0, 0)", "equivalent_wavevectors": 6, "frequency_cm-1": 13, "speed_km_per_s": 2.1, "lifetime_ps": 44, "percent_of_heat": 3.4}, {"branch": 3, "at": "q = (1/5, 0, 1/5)", "equivalent_wavevectors": 6, "frequency_cm-1": 29, "speed_km_per_s": 3.6, "lifetime_ps": 16, "percent_of_heat": 3.0}, {"branch": 3, "at": "q = (0, 1/5, 1/5)", "equivalent_wavevectors": 6, "frequency_cm-1": 28, "speed_km_per_s": 3.5, "lifetime_ps": 15, "percent_of_heat": 2.6}, {"branch": 1, "at": "q = (1/5, 0, 0)", "equivalent_wavevectors": 6, "frequency_cm-1": 12, "speed_km_per_s": 2.0, "lifetime_ps": 33, "percent_of_heat": 2.4}, {"branch": 2, "at": "q = (0, 1/5, 1/5)", "equivalent_wavevectors": 6, "frequency_cm-1": 17, "speed_km_per_s": 2.2, "lifetime_ps": 29, "percent_of_heat": 2.0}, {"branch": 2, "at": "q = (1/5, 0, 1/5)", "equivalent_wavevectors": 6, "frequency_cm-1": 17, "speed_km_per_s": 2.2, "lifetime_ps": 28, "percent_of_heat": 2.0}], "heat_capacity_weighted_anharmonic_linewidth_percent_of_frequency": 2.2, "cubic_forces_at_classical_thermal_displacements_percent_of_harmonic": 19, "four_phonon_percent_of_heat_carrying_phonons_scattering": 6, "tunnelling_percent_of_conductivity": 17}, "structure": {"cell": {"a": 12.593, "c": 14.663}, "sites": [["Ba", "18e", 0.3829, 0, 0.25], ["La", "6a", 0, 0, 0.25], ["In", "6b", 0, 0, 0], ["Se", "36f", 0.0302, 0.1902, 0.3872]], "relaxed_in": "r²SCAN+rVV10", "starting_structure": "a guess, made by putting other elements into another crystal's structure, and relaxing or resizing it with learned potentials"}, "ground_state": {"method": "r²SCAN+rVV10", "program": "dft", "energy_above_hull_meV_per_atom": 0, "magnetic_order": "none"}, "notes_on_the_results": {"notes": ["The conductivity would be 6% higher without four-phonon scattering, and 1% higher in the relaxation-time approximation.", "Our own correction for the longest sound waves, which phono3py's mesh samples poorly, gives 11% of the conductivity.", "The grains' walls are taken to scatter every phonon. The conductivity in grains includes 0.22 W/(m K) of tunnelling, which was calculated again with the walls' scattering added to the modes' widths. The values by axis within one grain include tunnelling.", "Tunnelling isn't calculated again for the mean values without four-phonon scattering and with one isotope of each element, but is held at 0.22 W/(m K).", "By the fitted force constants, the lowest optical mode at Γ is 45 cm⁻¹, with 39% of its kinetic energy on Se, 35% on La and 26% on Ba; and the lowest mode of the waves that double the cell, at q = (1/2, 0, 1/2), is 35 cm⁻¹, moving the atoms mostly perpendicular to c, with 41% of its kinetic energy on Se, 36% on Ba and 16% on La. Under 40 cm⁻¹ the fit can be off by tens of cm⁻¹, and can hide a weak instability. A mode can be low because its atoms are heavy, so these shares needn't show which atom is held most loosely.", "A separate calculation of its harmonic spectrum, by frozen waves, found no imaginary mode at its own wavevectors."]}, "run_times": {"this_property": ["Drawing of randomly displaced supercells: 2 s on 4 vCPUs (Intel Xeon).", "r²SCAN+rVV10 single point, 68 runs: from 12 s (88 atoms, 2 k-points) to 3.0 min (110 atoms, 4 k-points) on 16 vCPUs, summing to 44 min.", "r²SCAN DFPT permittivity and Born charges with their ground state (22 atoms, 3×3×3 k-mesh, further k-points of its own for the field's response): 22 s on 16 vCPUs (AMD EPYC).", "phono3py and FourPhonon, phonon Boltzmann transport with three-phonon scattering and randomly sampled four-phonon processes, after a fit of force constants to given forces (22 atoms, 375 three-phonon q-points): 5.2 min on 16 vCPUs (AMD EPYC).", "Together these used 13 vCPU-hours."]}}